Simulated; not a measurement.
{"material": "P-4m2 CdZnTe₂(100) [zincblende (110)] on Pnma YScO₃(100)", "family": "junctions of semiconductors and insulators", "design": {"substrate": "YScO3", "film": "CdZnTe2", "fit": 1}, "method": "One abrupt interface between two stoichiometric slabs in vacuum, at 0 K, with the film strained to the substrate. Indices are on the axes of each space group's standard setting. Each crystal was relaxed beforehand in r²SCAN+rVV10 in VASP. The learned potential PET-MAD ranked its faces and endings, and with D3 chose the arrangement, and but for magnetic metals and some other magnets set the film's thinning and inner displacements and each slab's far face, which DFT holds as they are. r²SCAN+rVV10 in our DFT code (PAW, 480 eV, dipole correction) relaxed up to 6 Å on each side of the interface, and the same atoms of each slab alone, for up to three pairs of endings. The values are those of the pair with the highest work of separation less the cost of its two cuts, which is the potential's less what the bare slabs gain in DFT. Band edges are those of the unstrained bulk crystals in HSE06, plus any spin–orbit shift from r²SCAN in VASP, lined up by the atoms' potentials in each slab's middle, and followed to the interface along any field there.", "check_against_measurements": {"summary": "The valence offsets were compared with published measurements on 103 pairs, whatever face was measured, and the conduction offsets on 40, many of them derived from measured gaps. They were 0.91 and 0.93 eV off (root mean square). Half of the valence offsets were within 0.38 eV, but 19 missed by over 1 eV, and the worst by 3.9 eV. Sorted afterwards, those with a face that is said to be made neutral by a partly filled plane, or with a warning of a field, did no better than predicting no change, and those with a gap of over 6 eV were about 1.2 eV off. The work and the dipole are unchecked. About a fifth of the library was added after this comparison: most of its magnets, ordered alloys and semimetals, every crystal of over 24 atoms, and those with Pr, Nd or a noble gas.", "properties": {"valence offset": {"bar": "missed, with a mean error in a change of 0.92 eV, against a bar of 0.35 and 1.76 for predicting no change", "least_change_taken_as_resolved": "0.95 eV"}, "conduction offset": {"bar": "missed, with a mean error in a change of 0.70 eV, against a bar of 0.35 and 1.42 for predicting no change", "least_change_taken_as_resolved": "0.95 eV"}}}, "warnings": ["Under this face, CdZnTe₂'s ordered cell has planes with unlike shares of Cd and Zn, where a random alloy's are alike. So its bare levels and the values belong to this ordering and ending, and needn't be the alloy's.", "CdZnTe₂ is a small ordered cell, which stands for a crystal whose mixed atoms are usually disordered. Its gap and band edges may differ from a random one's by a few tenths of an eV.", "Nothing tests how far the two crystals would react in time, or whether this interface could be grown. Other faces, endings or oxygen contents can give very different values."], "substrate": {"formula": "YScO3", "space_group": "Pnma", "lattice_lengths_A": [5.715, 7.888, 5.417], "face": "(100)", "cells_in_the_ending": 1, "outer_planes_before_relaxing": "O₂, YO at 0.8 Å, Sc₂ at 1.1 Å, YO at 1.4 Å", "on_the_relaxed_bare_face": "each element's outermost atom lies at a depth of 0.0 Å for O, 0.7 Å for Y and 0.9 Å for Sc", "hse06_gap_eV": 6.3, "r2scan_rvv10_gap_without_spin_orbit_coupling_eV": 5.03, "spin_orbit_coupling_included": true, "bare_ionisation_energy_eV": 7.09, "bare_electron_affinity_eV": 0.79}, "film": {"formula": "CdZnTe2", "space_group": "P-4m2", "lattice_lengths_A": [4.431, 4.431, 6.381], "face": "(100)", "cells_in_the_ending": 1, "outer_planes_before_relaxing": "CdTe, ZnTe at 2.2 Å", "on_the_relaxed_bare_face": "each element's outermost atom lies at a depth of 0.0 Å for Te, 0.7 Å for Cd and 2.3 Å for Zn", "note": "The lattice lengths are the unstrained crystal's, and the bare levels the strained film's.", "hse06_gap_eV": 1.53, "r2scan_rvv10_gap_without_spin_orbit_coupling_eV": 1.36, "spin_orbit_coupling_included": true, "bare_ionisation_energy_eV": 5.31, "bare_electron_affinity_eV": 3.78}, "fit": "3 cells of CdZnTe₂(100) on 2 of YScO₃(100), with [011] along [010], in 85.5 Å² and 200 atoms; the film is strained by +1.8% and −1.1% in the plane and −0.1% along its normal", "values": {"valence_offset_eV": 2.48, "conduction_offset_eV": -2.3, "work_of_separation_J_per_m2": 0.54, "shortest_distance_across_A": 2.22, "interface_dipole_eV": 0.7, "alignment": "straddling (type I), with the lower conduction edge in CdZnTe₂ and the higher valence edge in CdZnTe₂"}, "standard_errors": {"valence_offset_eV": 0.01, "conduction_offset_eV": 0.01, "interface_dipole_eV": 0.06, "shortest_distance_across_A": 0.15}, "definitions": {"valence_offset_eV": "The film's valence edge less the substrate's.", "conduction_offset_eV": "The film's conduction edge less the substrate's.", "work_of_separation_J_per_m2": "The energy to part the interface into two relaxed slabs, with the film still strained.", "shortest_distance_across_A": "The shortest distance between an atom of the substrate and one of the film.", "interface_dipole_eV": "How far joining raises the film's levels against the substrate's, from where a common vacuum level puts them.", "standard_errors": "Rough allowances for tied endings, a field in a slab, charge in r²SCAN's bands or a semimetal's gap on the k-mesh. They aren't statistical, and leave out the method's own error."}, "search": ["the learned potential PET-MAD, with D3's dispersion, relaxed 32 placings of 2 pairs of endings, and has a work of separation of 0.60 J/m² for this one", "YScO₃ ends, before relaxing and in one cell of its face, in O₂, YO at 0.8 Å, Sc₂ at 1.1 Å, YO at 1.4 Å", "CdZnTe₂ ends, before relaxing and in one cell of its face, in CdTe, ZnTe at 2.2 Å", "CdZnTe₂'s indices are on its ordered cell's axes, and its (100) is the (110) face of its parent zincblende"], "other_endings": ["in the same DFT with CdZnTe₂ ending in ZnTe, CdTe at 2.2 Å, which ranks 0.00 J/m² behind: valence offset +2.50 eV, conduction offset −2.28 eV, dipole +0.83 eV and work of separation 0.54 J/m², with a bare ionisation energy of 5.42 eV for CdZnTe₂ and Zn–O nearest across (its joined cell's furthest atom, of O, moved 0.93 Å)", "another pair of endings ties with the first, in this ranking or in the potential's alone, so its values could have come first"], "bonding": "shortest distance across 2.22 Å (Cd–O, the film's atom first); contacts within 1.17 times their covalent radii and 0.7 Å of both atoms' shortest: Cd–O 3.5 per nm² at 2.22–2.44 Å, Te–Y 3.5 per nm² at 3.17–3.71 Å, Te–Sc 1.2 per nm² at 3.21 Å", "structure": {"cell_A": [[0.0, 7.888, 0.0], [-10.834, 0.0, 0.0], [0.0, 0.0, 56.0]], "symbols": "O O Y O Sc Sc O Y O O O O Y O Sc Sc O Y O O O O Y O Sc Sc O Y O O O O Y O Sc Sc O Y O O O O Y O Sc Sc O Y O O O O Y O Sc Sc O Y O O O O Y O Sc Sc O Y O O O O Y O Sc Sc O Y O O O O Y O Sc Sc O Y O O O O Y O Sc Sc O Y O O O O Y O Sc Sc O Y O O O O Y O Sc Sc O Y O O O O Y O Sc Sc O Y O O O O Y O Sc Sc O Y O O Zn Te Cd Te Zn Te Cd Te Zn Te Cd Te Zn Te Cd Te Zn Te Cd Te Zn Te Cd Te Zn Te Cd Te Zn Te Cd Te Zn Te Cd Te Zn Te Cd Te Zn Te Cd Te Zn Te Cd Te Zn Te Cd Te Zn Te Cd Te Zn Te Cd Te", "substrate_atoms": 140, "positions_from_the_learned_potential_A": [[-1.98, 3.81, 7.53], [-1.98, 0.14, 7.53], [-2.62, 5.92, 8.21], [-4.84, 1.97, 7.98], [-5.59, 0.12, 8.39], [-5.59, 3.83, 8.39], [-0.51, 5.92, 8.54], [-2.76, 1.98, 8.54], [-3.84, 4.49, 9.49], [-3.84, 7.35, 9.49], [-1.02, 3.44, 10.14], [-1.02, 0.51, 10.14], [-5.27, 5.92, 10.8], [-3.43, 1.97, 10.81], [-2.74, 0.02, 11.17], [-2.74, 3.92, 11.17], [-2.03, 5.92, 11.42], [-0.11, 1.97, 11.56], [-4.37, 4.48, 12.32], [-4.37, 7.35, 12.32], [-1.68, 3.41, 12.93], [-1.68, 0.53, 12.93], [-2.81, 5.92, 13.67], [-4.71, 1.97, 13.71], [-5.42, 0.0, 14.03], [-5.42, 3.94, 14.03], [-0.7, 5.92, 14.36], [-2.61, 1.97, 14.39], [-3.73, 4.48, 15.13], [-3.73, 7.36, 15.13], [-1.03, 3.41, 15.79], [-1.03, 0.53, 15.79], [-5.31, 5.92, 16.52], [-3.41, 1.97, 16.56], [-2.71, 0.0, 16.89], [-2.71, 3.94, 16.89], [-2.01, 5.92, 17.21], [-0.1, 1.97, 17.25], [-4.39, 4.48, 17.99], [-4.39, 7.36, 17.99], [-1.68, 3.41, 18.64], [-1.68, 0.53, 18.64], [-2.81, 5.92, 19.38], [-4.71, 1.97, 19.42], [-5.42, 0.0, 19.75], [-5.42, 3.94, 19.75], [-0.7, 5.92, 20.07], [-2.61, 1.97, 20.11], [-3.73, 4.48, 20.85], [-3.73, 7.36, 20.85], [-1.04, 3.4, 21.47], [-1.07, 0.5, 21.47], [-5.31, 5.92, 22.21], [-3.37, 1.94, 22.35], [-2.71, 7.86, 22.6], [-2.67, 3.94, 22.63], [-1.99, 5.89, 23.03], [-0.12, 1.89, 22.94], [-4.54, 4.3, 23.48], [-4.34, 7.3, 23.76], [-1.45, 3.29, 24.23], [-1.67, 0.44, 24.41], [-2.69, 6.15, 25.24], [-4.85, 2.01, 25.2], [-5.34, 7.85, 25.42], [-5.21, 4.07, 25.35], [-0.65, 5.9, 26.02], [-2.71, 2.04, 25.65], [-3.32, 4.17, 25.94], [-3.53, 0.02, 26.46], [-7.4, 3.81, 7.53], [-7.4, 0.14, 7.53], [-8.04, 5.92, 8.21], [-10.26, 1.97, 7.98], [-0.17, 0.12, 8.39], [-0.17, 3.83, 8.39], [-5.92, 5.92, 8.54], [-8.18, 1.98, 8.54], [-9.26, 4.49, 9.49], [-9.26, 7.35, 9.49], [-6.43, 3.44, 10.14], [-6.43, 0.51, 10.14], [-10.69, 5.92, 10.8], [-8.84, 1.97, 10.81], [-8.16, 0.02, 11.17], [-8.16, 3.92, 11.17], [-7.45, 5.92, 11.42], [-5.53, 1.97, 11.56], [-9.79, 4.48, 12.32], [-9.79, 7.35, 12.32], [-7.1, 3.41, 12.93], [-7.1, 0.53, 12.93], [-8.23, 5.92, 13.67], [-10.13, 1.97, 13.71], [0.0, 0.0, 14.03], [0.0, 3.94, 14.03], [-6.12, 5.92, 14.36], [-8.02, 1.97, 14.39], [-9.15, 4.48, 15.13], [-9.15, 7.36, 15.13], [-6.44, 3.41, 15.79], [-6.44, 0.53, 15.79], [-10.73, 5.92, 16.52], [-8.83, 1.97, 16.56], [-8.13, 0.0, 16.89], [-8.13, 3.94, 16.89], [-7.42, 5.92, 17.21], [-5.52, 1.97, 17.25], [-9.81, 4.48, 17.99], [-9.81, 7.36, 17.99], [-7.1, 3.41, 18.64], [-7.1, 0.53, 18.64], [-8.23, 5.92, 19.38], [-10.13, 1.97, 19.42], [0.0, 0.0, 19.75], [0.0, 3.94, 19.75], [-6.12, 5.92, 20.07], [-8.02, 1.97, 20.11], [-9.15, 4.48, 20.85], [-9.15, 7.36, 20.85], [-6.5, 3.42, 21.45], [-6.45, 0.55, 21.47], [-10.73, 5.91, 22.21], [-8.8, 2.0, 22.33], [-8.1, 7.88, 22.59], [-8.11, 3.96, 22.6], [-7.42, 5.94, 22.94], [-5.54, 2.05, 22.95], [-9.75, 4.59, 23.78], [-9.94, 7.5, 23.52], [-7.05, 3.44, 24.34], [-6.95, 0.58, 24.25], [-8.02, 5.77, 25.18], [-10.21, 1.93, 25.13], [-10.65, 7.76, 25.37], [-10.71, 3.98, 25.43], [-5.94, 5.93, 25.73], [-8.13, 1.87, 25.6], [-8.82, 4.05, 26.38], [-8.88, 7.54, 26.09], [-8.49, 6.77, 47.69], [-7.34, 4.55, 48.47], [-8.19, 3.23, 46.13], [-7.4, 0.5, 45.97], [-8.26, 7.12, 43.82], [-7.29, 4.63, 43.82], [-8.24, 3.16, 41.61], [-7.43, 0.45, 41.6], [-8.26, 7.12, 39.39], [-7.29, 4.63, 39.39], [-8.24, 3.16, 37.18], [-7.43, 0.45, 37.18], [-8.26, 7.12, 34.96], [-7.29, 4.63, 34.97], [-8.23, 3.24, 32.71], [-7.48, 0.51, 32.73], [-8.17, 7.38, 30.35], [-7.34, 4.82, 30.54], [-8.57, 3.45, 28.5], [-7.03, 0.97, 28.4], [-1.26, 1.51, 47.69], [-0.11, 7.18, 48.47], [-0.97, 5.86, 46.13], [-0.18, 3.13, 45.97], [-1.03, 1.87, 43.82], [-0.07, 7.25, 43.82], [-1.02, 5.79, 41.61], [-0.21, 3.08, 41.6], [-1.03, 1.87, 39.39], [-0.07, 7.25, 39.39], [-1.02, 5.79, 37.18], [-0.21, 3.08, 37.18], [-1.03, 1.87, 34.96], [-0.07, 7.25, 34.97], [-0.9, 5.82, 32.66], [-0.19, 3.07, 32.74], [-1.09, 1.74, 30.65], [-0.01, 7.18, 30.32], [-1.18, 5.5, 28.34], [-0.53, 2.71, 28.24], [-4.87, 4.14, 47.69], [-3.73, 1.92, 48.47], [-4.58, 0.6, 46.13], [-3.79, 5.76, 45.97], [-4.64, 4.5, 43.82], [-3.68, 2.0, 43.82], [-4.63, 0.54, 41.61], [-3.82, 5.71, 41.6], [-4.64, 4.5, 39.39], [-3.68, 2.0, 39.39], [-4.63, 0.54, 37.18], [-3.82, 5.71, 37.18], [-4.64, 4.5, 34.96], [-3.68, 2.0, 34.97], [-4.69, 0.45, 32.85], [-3.74, 5.71, 32.86], [-4.67, 4.41, 30.8], [-3.69, 1.93, 30.71], [-4.27, 0.25, 28.6], [-3.95, 5.45, 28.62]], "relaxed_positions_A": [[-1.98, 3.81, 7.53], [-1.98, 0.14, 7.53], [-2.62, 5.92, 8.21], [-4.84, 1.97, 7.98], [-5.59, 0.12, 8.39], [-5.59, 3.83, 8.39], [-0.51, 5.92, 8.54], [-2.76, 1.98, 8.54], [-3.84, 4.49, 9.49], [-3.84, 7.35, 9.49], [-1.02, 3.44, 10.14], [-1.02, 0.51, 10.14], [-5.27, 5.92, 10.8], [-3.43, 1.97, 10.81], [-2.74, 0.02, 11.17], [-2.74, 3.92, 11.17], [-2.03, 5.92, 11.42], [-0.11, 1.97, 11.56], [-4.37, 4.48, 12.32], [-4.37, 7.35, 12.32], [-1.68, 3.41, 12.93], [-1.68, 0.53, 12.93], [-2.81, 5.92, 13.67], [-4.71, 1.97, 13.71], [-5.42, 0.0, 14.03], [-5.42, 3.94, 14.03], [-0.7, 5.92, 14.36], [-2.61, 1.97, 14.39], [-3.73, 4.48, 15.13], [-3.73, 7.36, 15.13], [-1.03, 3.41, 15.79], [-1.03, 0.53, 15.79], [-5.31, 5.92, 16.52], [-3.41, 1.97, 16.56], [-2.71, 0.0, 16.89], [-2.71, 3.94, 16.89], [-2.01, 5.92, 17.21], [-0.1, 1.97, 17.25], [-4.39, 4.48, 17.99], [-4.39, 7.36, 17.99], [-1.68, 3.41, 18.64], [-1.68, 0.53, 18.64], [-2.81, 5.92, 19.38], [-4.71, 1.97, 19.42], [-5.42, 0.0, 19.75], [-5.42, 3.94, 19.75], [-0.7, 5.92, 20.07], [-2.61, 1.97, 20.11], [-3.73, 4.48, 20.85], [-3.73, 7.36, 20.85], [-1.04, 3.39, 21.46], [-1.07, 0.49, 21.46], [-5.31, 5.92, 22.21], [-3.37, 1.94, 22.36], [-2.7, 7.86, 22.61], [-2.66, 3.94, 22.64], [-1.98, 5.89, 23.03], [-0.12, 1.88, 22.95], [-4.53, 4.3, 23.47], [-4.34, 7.31, 23.76], [-1.44, 3.29, 24.23], [-1.66, 0.44, 24.41], [-2.68, 6.16, 25.24], [-4.86, 2.02, 25.2], [-5.34, 7.85, 25.42], [-5.2, 4.07, 25.34], [-0.64, 5.9, 26.04], [-2.72, 2.04, 25.65], [-3.32, 4.18, 25.92], [-3.54, 0.03, 26.46], [-7.4, 3.81, 7.53], [-7.4, 0.14, 7.53], [-8.04, 5.92, 8.21], [-10.26, 1.97, 7.98], [-0.17, 0.12, 8.39], [-0.17, 3.83, 8.39], [-5.92, 5.92, 8.54], [-8.18, 1.98, 8.54], [-9.26, 4.49, 9.49], [-9.26, 7.35, 9.49], [-6.43, 3.44, 10.14], [-6.43, 0.51, 10.14], [-10.69, 5.92, 10.8], [-8.84, 1.97, 10.81], [-8.16, 0.02, 11.17], [-8.16, 3.92, 11.17], [-7.45, 5.92, 11.42], [-5.53, 1.97, 11.56], [-9.79, 4.48, 12.32], [-9.79, 7.35, 12.32], [-7.1, 3.41, 12.93], [-7.1, 0.53, 12.93], [-8.23, 5.92, 13.67], [-10.13, 1.97, 13.71], [0.0, 0.0, 14.03], [0.0, 3.94, 14.03], [-6.12, 5.92, 14.36], [-8.02, 1.97, 14.39], [-9.15, 4.48, 15.13], [-9.15, 7.36, 15.13], [-6.44, 3.41, 15.79], [-6.44, 0.53, 15.79], [-10.73, 5.92, 16.52], [-8.83, 1.97, 16.56], [-8.13, 0.0, 16.89], [-8.13, 3.94, 16.89], [-7.42, 5.92, 17.21], [-5.52, 1.97, 17.25], [-9.81, 4.48, 17.99], [-9.81, 7.36, 17.99], [-7.1, 3.41, 18.64], [-7.1, 0.53, 18.64], [-8.23, 5.92, 19.38], [-10.13, 1.97, 19.42], [0.0, 0.0, 19.75], [0.0, 3.94, 19.75], [-6.12, 5.92, 20.07], [-8.02, 1.97, 20.11], [-9.15, 4.48, 20.85], [-9.15, 7.36, 20.85], [-6.5, 3.42, 21.45], [-6.45, 0.55, 21.47], [-10.73, 5.92, 22.2], [-8.8, 2.0, 22.34], [-8.1, 7.88, 22.6], [-8.11, 3.96, 22.6], [-7.42, 5.94, 22.94], [-5.54, 2.05, 22.96], [-9.75, 4.59, 23.78], [-9.94, 7.5, 23.52], [-7.05, 3.46, 24.35], [-6.94, 0.59, 24.24], [-8.02, 5.76, 25.19], [-10.22, 1.93, 25.14], [-10.64, 7.76, 25.39], [-10.71, 3.98, 25.42], [-5.94, 5.93, 25.72], [-8.14, 1.88, 25.62], [-8.83, 4.04, 26.39], [-8.86, 7.56, 26.07], [-8.51, 6.76, 47.74], [-7.36, 4.54, 48.52], [-8.21, 3.22, 46.18], [-7.42, 0.49, 46.02], [-8.28, 7.11, 43.87], [-7.32, 4.61, 43.87], [-8.26, 3.15, 41.66], [-7.45, 0.44, 41.65], [-8.28, 7.11, 39.44], [-7.32, 4.61, 39.44], [-8.26, 3.15, 37.23], [-7.45, 0.44, 37.23], [-8.28, 7.11, 35.01], [-7.32, 4.61, 35.02], [-8.23, 3.24, 32.75], [-7.5, 0.51, 32.79], [-8.17, 7.38, 30.4], [-7.35, 4.83, 30.58], [-8.61, 3.48, 28.53], [-7.05, 1.0, 28.46], [-1.28, 1.5, 47.74], [-0.14, 7.17, 48.52], [-0.99, 5.85, 46.18], [-0.2, 3.12, 46.02], [-1.05, 1.86, 43.87], [-0.09, 7.24, 43.87], [-1.04, 5.78, 41.66], [-0.23, 3.07, 41.65], [-1.05, 1.86, 39.44], [-0.09, 7.24, 39.44], [-1.04, 5.78, 37.23], [-0.23, 3.07, 37.23], [-1.05, 1.86, 35.01], [-0.09, 7.24, 35.02], [-0.92, 5.83, 32.69], [-0.2, 3.07, 32.8], [-1.09, 1.75, 30.71], [-0.02, 7.18, 30.36], [-1.2, 5.48, 28.37], [-0.54, 2.71, 28.29], [-4.89, 4.13, 47.74], [-3.75, 1.91, 48.52], [-4.6, 0.59, 46.18], [-3.81, 5.75, 46.02], [-4.66, 4.48, 43.87], [-3.7, 1.98, 43.87], [-4.65, 0.52, 41.66], [-3.84, 5.7, 41.65], [-4.66, 4.48, 39.44], [-3.7, 1.98, 39.44], [-4.65, 0.52, 37.23], [-3.84, 5.7, 37.23], [-4.66, 4.48, 35.01], [-3.7, 1.98, 35.02], [-4.71, 0.45, 32.88], [-3.75, 5.71, 32.92], [-4.66, 4.42, 30.85], [-3.69, 1.92, 30.74], [-4.3, 0.24, 28.63], [-3.97, 5.43, 28.64]], "largest_force_eV_per_A": 0.017}, "run_times": ["structure search with the learned potential PET-MAD and D3 (200 atoms): 340 s on 16 vCPUs (AMD EPYC).", "r²SCAN+rVV10 potentials and edges of a bulk crystal in our DFT code, 2 runs (4 to 20 atoms): 5 to 13 s each on 16 vCPUs (AMD EPYC).", "HSE06 band edges of a bulk crystal in our DFT code (20 atoms): 14 s on 60 vCPUs (AMD EPYC).", "HSE06 band edges of a bulk crystal in our DFT code (4 atoms): 8 s on 16 vCPUs (AMD EPYC).", "r²SCAN+rVV10 relaxation of a slab in our DFT code, 5 runs (60 to 200 atoms): 46 to 1,575 s each on 16 vCPUs (AMD EPYC, Intel Xeon).", "r²SCAN+rVV10 single point of a slab in our DFT code, 5 runs (60 to 200 atoms): 48 to 1,046 s each on 16 vCPUs (AMD EPYC, Intel Xeon)."]}